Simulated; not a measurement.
{"title": "Diffusion of Re through Ti₃SiC₂, as an interstitial", "series": ["Guests in Ti₃SiC₂, between the sites", "Re in conducting carbides, between the sites"], "method": "Plane-wave PAW DFT in our DFT code, in a neutral periodic cell of the ideal crystal, of fixed size, at 0 K, with no zero-point energy or spin–orbit coupling. The learned potential PET-OMat-S 1.0 proposed starting structures, and gives none of the values. r²SCAN relaxed them with quicker settings: a 2×2×2 k-mesh, a smearing of 0.2 eV, coarser grids, larger cores for a host's late metals, and plane waves that fade out around 390 eV. r²SCAN's energies are single points at those structures, on a 6×6×4 mesh (interpolated from a coarser one) with that cutoff at 450 eV and a search for lower electronic and magnetic states, and are extrapolated from a smearing of 0.1 eV to none. PBEsol, RPBE and optB86b-vdW gave single points on the coarse mesh, with spin only where r²SCAN has moments and with those structures stretched to each one's own lattice, and take r²SCAN's correction for the mesh.", "search": "The potential found 21 forms and tried 59 paths between them. r²SCAN then made 14 relaxations, screened the saddles that could matter by single points, and made 12 climbing-image elastic bands, from bent starts. No saddle's vibrations were calculated. The search lets the guest push out a host atom that stays near, but adds no other defect to the ideal crystal. This is diffusion through the perfect lattice, while in a real film grain boundaries are often much faster.", "definitions": "The migration barrier is the highest saddle of the lowest path found on which the guest can travel without end, over the defect's lowest form. The highest saddle over the guest's own element is the solution energy plus the barrier. The guest comes from hexagonal close-packed Re. The host's formation energy takes its carbon from diamond. A relaxation volume is by how much the defect would swell the crystal at a fixed shape (which the bulk modulus also assumes), and directions are on the conventional cell's three axes.", "known_errors": "Interstitials' barriers in compounds haven't been checked against measurements. In tests, a final mesh 1.6 times as dense moved 9 barriers by 0.01 eV on average (0.4% of their size, and 0.03 eV at most), and 21 vacancies' formation energies by 0.03 eV on average (1.4% of their size, and 0.13 eV at most). Cells of twice the size moved 14 barriers by 0.09 eV on average (3.0% of their size, and 0.39 eV at most), and 12 vacancies' formation energies by 0.07 eV on average (2.3% of their size, and 0.29 eV at most). VASP in our DFT code's place moved 7 barriers by 0.01 eV on average (0.3% of their size, and 0.02 eV at most), and 4 vacancies' formation energies by 0.01 eV on average (0.3% of their size, and 0.02 eV at most). The search can miss a lower path or form. Of 53 routes that a test searched again, twice as hard and with other potentials, 4 ended with a saddle or a resting form over 0.1 eV lower, and 2 with one that much higher, by up to 23% of the barrier. ", "host": {"name": "Ti₃SiC₂", "structure": "layered MAX phase", "space_group": "P6_3/mmc (194)", "r²SCAN lattice constants, Å": [3.067, 3.067, 17.681], "r²SCAN bulk modulus, GPa": 193, "supercell": "192 sites, at least 12.27 Å from their images", "formation energy, eV per atom": {"r²SCAN": -0.97, "PBEsol": -0.93, "RPBE": -0.86, "optB86b-vdW": -0.93}, "r²SCAN mean Bader charges, e": {"Ti": 1.63, "Si": -1.05, "C": -1.92}}, "values": {"migration barrier, eV": {"r²SCAN": 1.35, "PBEsol": 1.28, "RPBE": 1.23, "optB86b-vdW": 1.29}, "solution energy, eV": {"r²SCAN": 1.56, "PBEsol": 1.93, "RPBE": 1.72, "optB86b-vdW": 1.93}, "highest saddle over the guest's own element, eV": {"r²SCAN": 2.91, "PBEsol": 3.21, "RPBE": 2.95, "optB86b-vdW": 3.22}, "directions": "That barrier is for travel within the (0 0 1) plane or any equivalent.", "migration barrier in all three dimensions (an upper bound), eV": {"r²SCAN": 8.95, "PBEsol": 8.51, "RPBE": 8.23, "optB86b-vdW": 8.3}, "agreement": "r²SCAN, PBEsol, RPBE and optB86b-vdW put the migration barrier from 1.23 to 1.35 eV, a spread of 9% of r²SCAN's value."}, "rates": {"about": "Each is log₁₀ of a rate in s⁻¹, as ν exp(−E/kT) with that functional's energy. ν is 3.3 THz, the frequency in a sine-shaped well of the limiting hop's r²SCAN height, length and mass. That leaves out the entropy and the number of equivalent hops, which can add two or more decades, and an error of 0.1 eV is 0.75 decades at 400 °C.", "one interstitial's passages over the highest saddle": {"100 °C": {"r²SCAN": -5.7, "PBEsol": -4.8, "RPBE": -4.1, "optB86b-vdW": -4.9}, "400 °C": {"r²SCAN": 2.4, "PBEsol": 2.9, "RPBE": 3.3, "optB86b-vdW": 2.9}, "800 °C": {"r²SCAN": 6.2, "PBEsol": 6.5, "RPBE": 6.7, "optB86b-vdW": 6.5}}}, "the lowest form, in r²SCAN": {"form": "The guest lies off the sites, 0.95 Å from the nearest. Empty or shared sites: Si (1.0 Å from the guest), Si (3.3 Å from the guest). An atom of Si (2.3 Å from the guest) lies off the sites, 2.31 Å from an atom of Si. An atom of Si (4.1 Å from the guest) lies off the sites, 2.4 Å from an atom of Si.", "guest's nearest atoms' distances, Å": {"Si": [2.33, 2.44, 2.47, 2.69], "Ti": [2.55, 2.56, 2.67, 2.68]}, "guest's Bader charge, e": -1.49, "guest's Bader volume, Å³": 21.8, "guest's moment, μB": 0.0, "relaxation volume, Å³": 14.4, "atoms around the guest (x y z from it, Å)": "Si 1.59 -1.70 0.00; Si -1.51 1.92 0.00; Si 1.68 1.80 0.00; Ti -1.39 -0.03 2.14; Ti -1.39 -0.03 -2.14; Ti 1.67 -0.04 2.09; Ti 1.68 -0.04 -2.09; Si -2.51 -0.99 0.00; Ti 0.13 2.58 2.04; Ti 0.13 2.58 -2.04; C 0.16 0.83 3.22; C 0.16 0.83 -3.22; Ti 0.14 -2.69 2.01; Ti 0.15 -2.69 -2.01"}, "the highest saddle, in r²SCAN": {"on a hop in which": "an atom of Si moves 1.66 Å, an atom of Si moves 1.55 Å, the guest moves 1.46 Å and an atom of Si moves 1.14 Å", "guest's nearest atoms' distances, Å": {"Si": [2.34, 2.41, 2.47, 2.8], "Ti": [2.52, 2.52, 2.87, 2.87, 2.95, 2.95]}, "guest's Bader charge, e": -1.4, "guest's Bader volume, Å³": 22.0, "guest's moment, μB": 0.0, "relaxation volume, Å³": 15.8, "atoms around the guest (x y z from it, Å)": "Si 2.26 -0.61 0.00; Si -1.30 2.03 0.00; Si -2.10 -1.30 0.00; Ti 1.13 0.66 -2.15; Ti 1.13 0.66 2.16; Si 2.14 1.80 0.00; Ti -0.45 -1.97 -2.04; Ti -0.45 -1.97 2.04; Ti -1.99 0.63 -2.07; Ti -1.99 0.63 2.07; C -0.45 -0.23 -3.20; C -0.45 -0.23 3.20"}, "path": {"about": "Energies here are r²SCAN's with the quicker settings, over form A, which is the lowest with the final ones. These hops can be repeated without end, and each round advances the guest by 2.66 Å along [1 2 0] on average.", "forms": {"A": {"energy, eV": 0.0, "form": "The guest lies off the sites, 0.95 Å from the nearest. Empty or shared sites: Si (1.0 Å from the guest), Si (3.3 Å from the guest). An atom of Si (2.3 Å from the guest) lies off the sites, 2.31 Å from an atom of Si. An atom of Si (4.1 Å from the guest) lies off the sites, 2.4 Å from an atom of Si."}}, "hops": [{"from": "A", "to": "A", "in which": "an atom of Si moves 1.66 Å, an atom of Si moves 1.55 Å, the guest moves 1.46 Å and an atom of Si moves 1.14 Å", "top, eV": 1.34}, {"from": "A", "to": "A", "in which": "the guest moves 1.49 Å", "top, eV": 0.77}]}, "run_times": ["r²SCAN relaxation of the perfect supercell, in our DFT code (192 atoms): 189 s on 16 vCPUs (AMD EPYC).", "r²SCAN single points at the full cutoff, on the fine mesh with a search for lower electronic states, and on the coarse mesh, in our DFT code (192 atoms): 899 s on 32 vCPUs (AMD EPYC).", "single points in PBEsol, RPBE, optB86b-vdW, in our DFT code (192 atoms): 313 s on 8 vCPUs (AMD EPYC).", "relaxations of a reference crystal or molecule in each functional, in our DFT code, 10 runs (2 to 12 atoms): 5 to 29 s each on 8 vCPUs (AMD EPYC).", "a search for forms and paths with the learned potential PET-OMat-S 1.0, which only proposes structures (193 atoms): 2,190 s on 8 vCPUs (Intel Xeon).", "a stretch of the search for the lowest path, which is many r²SCAN relaxations and elastic bands, in our DFT code (193 atoms): 675 s on one H100.", "r²SCAN single points at the full cutoff, on the fine mesh with a search for lower electronic states, and on the coarse mesh, in our DFT code, 3 runs (193 atoms): 49 to 64 s each on one H100.", "single points in PBEsol, RPBE, optB86b-vdW, in our DFT code (193 atoms): 30 s on one H100."]}